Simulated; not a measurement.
{"material": "Fm-3m PbSe(111) on P-3m1 Bi₄GeTe₇(0001)", "family": "junctions of semiconductors and insulators", "design": {"substrate": "Bi4GeTe7", "film": "PbSe", "fit": 1}, "method": "Our DFT code. r²SCAN+rVV10 with PAW at 480 eV and a dipole correction, on two stoichiometric slabs that meet at one interface, in vacuum. A metal's slab is about 12 Å thick, and another's about 18 to 22 Å, or less in the densest crystals. The learned potential PET-MAD, with D3, thins the strained film, relaxes each slab's far face, and searches the placings of a few stored endings. It moves a magnetic metal, and some other magnets, only as a whole, and those thin as a usual metal does. For up to three pairs of endings, DFT then relaxes up to 6 Å on each side of the interface, with the rest of the film rigid, and the same atoms of each slab alone. The values are those of the pair with the highest work of separation less the cost of its two cuts, which is the potential's less what the bare slabs gain in DFT. Band edges are the unstrained bulk crystals' in HSE06, plus spin–orbit shifts from r²SCAN in VASP where an element is as heavy as Cu (in a magnet, only with Se, Br, Te or I). They are lined up by the atoms' potentials in each slab's middle, and followed to the interface along any field there. Where a metal's carriers enter r²SCAN's own bands, they are read just behind the relaxed atoms. The crystals were relaxed once beforehand in VASP's r²SCAN+rVV10, and PET-MAD ranked their faces.", "check_against_measurements": {"summary": "The valence offsets were compared with published measurements on 103 pairs, whatever face was measured, and the conduction offsets on 40, many of them derived from measured gaps. They were 0.91 and 0.93 eV off (root mean square). Half of the valence offsets were within 0.38 eV, but 19 missed by over 1 eV, and the worst by 3.9 eV. Sorted afterwards, those with a face that is said to be made neutral by a partly filled plane, or with a warning of a field, did no better than predicting no change, and those with a gap of over 6 eV were about 1.2 eV off. The work and the dipole are unchecked. About a fifth of the library was added after this comparison: most of its magnets, ordered alloys and semimetals, every crystal of over 24 atoms, and those with Pr, Nd or a noble gas.", "properties": {"valence offset": {"bar": "missed, with a mean error in a change of 0.92 eV, against a bar of 0.35 and 1.76 for predicting no change", "least_change_taken_as_resolved": "0.95 eV"}, "conduction offset": {"bar": "missed, with a mean error in a change of 0.70 eV, against a bar of 0.35 and 1.42 for predicting no change", "least_change_taken_as_resolved": "0.95 eV"}}}, "known_limit": "Our DFT code often warns that a k-mesh, which is shifted off Γ, lacks the crystal's symmetry. For 107 bulk crystals with that warning, the HSE06 gaps were within 0.1 eV of VASP's. Its effect on the slabs is untested.", "no_result": "The band edges of bulk Bi₄GeTe₇ couldn't be calculated, so no DFT was run on the interface. The electrons did not reach self-consistency.", "run_times": ["structure search with the learned potential PET-MAD and D3 (52 atoms): 70 s on 16 vCPUs (AMD EPYC).", "r²SCAN+rVV10 potentials and edges of a bulk crystal in our DFT code, 2 runs (2 to 12 atoms): 4 to 7 s each on 16 vCPUs (AMD EPYC).", "HSE06 band edges of a bulk crystal in our DFT code, 2 runs (2 to 12 atoms): 6 to 29 s each on 16 vCPUs (AMD EPYC)."]}